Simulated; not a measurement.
{"film": "amorphous Sn–Zn oxide (Sn:Zn = 1:2)", "defect": "an oxygen vacancy", "series": "Oxygen vacancies in amorphous Sn–Zn oxide (Sn:Zn = 1:2), from site to site", "method": "Plane-wave PAW DFT in our DFT code, at the one k-point (¼, ¼, ¼) and at the film's own fixed lattice. r²SCAN found the structures, with the middle of a smooth cutoff at 330 eV in the searches and then at 540 eV. HSE06, DD-PBE0 and HISS are single points at those structures, at 510 eV. DD-PBE0 has 1/ε∞ = 0.269 of exact exchange, by the film's calculated ε∞, and HISS is a double range-separated hybrid. An even number of electrons was relaxed without spin, and then tested for a lower magnetic state in r²SCAN, but in the hybrids only at saddles with a narrow gap. \"HSE06, relaxed\" is no single point, but has each structure converged again in HSE06. At each charge DFT relaxed starting structures about the site, and for a full shell that stayed there a learned potential proposed more. The lowest form at the site was taken, which needn't be the lowest in the cell. Where hops were searched, it then settled, step by step, into any lower minimum that it reaches with its electrons kept, either over less than 0.2 eV or, if that minimum is no hop away, by a way no higher than its lowest hop. Values are for the settled form unless they say otherwise. A vacancy lies at that O site of the perfect film which is left over when all O are matched to those by the least movement, so it can move while trapped electrons stay on some of the same metals. An ionised one often settles at another site, and its main level then includes that move. Annealing, which wasn't done, would let an ionised one find lower sites and the glass close up further about it, and so raise its levels. Where no other start held two electrons, some moved metals or an O by 1 to 3 Å to make room for them, and how fast such a form arises is unknown. A hop moves an O or H by over 1.5 Å to another site, or changes what an H is bonded to. It keeps any trapped electrons at every minimum and saddle on its way, and in r²SCAN has a barrier back of at least 0.15 eV. Its barrier is r²SCAN's highest saddle over the start, with no zero-point energy or correction for images. Where it has several, those within 0.1 eV of that one were tested too, and some lower ones, as where its prefactor is large. Its rate adds the waiting time over any of them that lengthens the wait by a quarter or more in some method. An untested one may still be the slowest. A rate is along that one way, and counts no time in any minimum but the start. A hop's end may fall further. A single hop may be undone, so these aren't the activation energies of diffusion. Climbing-image nudged elastic bands (NEBs) ran towards the likeliest neighbouring minima. A saddle was sought at each hump, and any that converged was relaxed down both sides, until saddles, or NEBs with no hump, joined the two ends, or a few rounds had run. The lowest hops found are given, with each sort of end in turn. Rates are from harmonic transition-state theory with quantum modes and no thermal expansion, times Skodje and Truhlar's tunnelling factor for a parabolic barrier. A prefactor is one saddle's rate divided by exp(−barrier/kT), so it includes the zero-point energy, which the barrier leaves out. Every method's rate has r²SCAN's prefactor, in which any other mode within 15 cm⁻¹ of zero counts as 15. The modes are the whole cell's, at the lower cutoff. Structures and charges are r²SCAN's. A metal counts as bonded to O and to H within 2.6 and 2.35 Å for Sn and 2.5 and 2.25 Å for Zn. A bond to O is broken or made if it passes that by 0.15 Å on both sides. Coordinates are in Å from the O, the vacant site, the H or the middle of two H.", "film's_making": "The film is modelled by 6 cubic and periodic cells of 154 atoms, with no surface and no hydrogen of their own. They're fully oxidised (Sn at +4, Zn at +2), so no cation dopes them, and they have no carriers. A learned potential cooled each from a melt, at 30 K/ps from 1,900 to 700 K, at no pressure. Its cations began mixed at random, and cells so small can't show whether they would separate. 1 more of this film's cells was dropped for beginning to crystallise. r²SCAN relaxed the cells to zero pressure, though a cube keeps a shear stress, mostly of 1 to 2 GPa, and aged them: it put a vacancy (neutral, and +2) or a proton at each O, or a hydride beside each metal atom, relaxed, undid that and relaxed again, and kept forms that were over 0.04 eV lower with no O–O or metal–metal bond. A wider search can still find lower ones. A sputtered or ALD film isn't made so, and its structure may differ.", "known_errors": "A random sample of defects was repeated, across some tens of amorphous oxides of In or Sn with various other cations. At the same structures, 55 r²SCAN barriers differed in VASP by 0.04 eV (root mean square; 5% of their mean). Against the RPA at the same structures, 227 barriers differed by 14% of their mean in r²SCAN, 8% in HSE06, 7% in DD-PBE0 and 18% in HISS (root mean squares). On average r²SCAN's were 7% lower, and HISS's 7% higher. The following tests are of the same methods in amorphous In–Ga–Zn oxides, and not in this film. At 34 sites r²SCAN's search was repeated with twice the effort and another seed. Of their 50 lowest barriers, 37 stayed within 0.05 eV. The rest moved by a median of 24%, and three several-fold, mostly as the defect began in another form. At the full cutoff and with opposite finite differences, 12 hops' r²SCAN prefactors moved by 0.08 of a decade (root mean square; 20%), but the harmonic approximation itself wasn't tested. Converged again in cells eight times as large, in r²SCAN at the lower cutoff, 61 barriers moved by 0.10 eV (root mean square; 12% of their mean), and most where the defect rearranges the film widely. Nine more had saddles whose filled level lay over r²SCAN's conduction edge or within 0.3 eV of it, and at least four of those ionised. Even with their electrons kept at the defect, the nine fell by 25% on average (17% in HSE06 at those structures), and two by over 75%. ", "lab_check": "Nothing that this method gives for defects in this film has been checked against measurements. Against six measured amorphous oxides with Sn or Mg, HSE06's gaps were on average 31% too narrow, and HISS's and DD-PBE0's 12 and 15% off (root mean squares). What follows is of the same method in oxides of In, Ga and Zn alone. We found no measured barrier or rate that is known to be this defect's, so these values are unchecked. Models of films' anneals and transistors' drift that were built on like calculations have missed their tests against measurements.", "cell": {"atoms": "Sn22 Zn44 O88", "side_Å": 12.42, "film's_density_g/cm³": 5.98}, "site": "cell 6, site 82 (Sn2Zn2), an O that was chosen at random, apart from its cell's others", "charges": [{"charge": "+2", "start": {"vacant_O_site_in_the_perfect_film": {"its_metals_(and_how_many_O_each_has)": "Sn at 2.02 Å (6 O), Zn at 2.04 Å (4 O), Zn at 2.06 Å (4 O), Sn at 2.13 Å (6 O)", "Bader_charge_e": -1.3, "electron's_potential_energy_over_the_mean_at_O_eV": -0.42}}, "search": "12 relaxations at neighbouring places, 14 NEBs and 18 saddles", "hops": [{"hop": "the vacancy moves", "saddles_on_the_way": 2, "film's_change": {"furthest_move": "O by 1.89 Å", "move_over_0.5_Å": "3 O and 2 Zn", "bonds_broken": "3 Zn–O", "bonds_made": "1 Sn–O and 3 Zn–O"}, "saddle": {"its_unstable_mode_moves_most": "O", "moving_O's_metals": "Zn at 1.85 Å (4 O), Sn at 1.89 Å (6 O)", "atoms_within_3.5_Å_of_the_moving_O_xyz": "O 0.00 0.00 0.00; Zn -1.14 -1.30 -0.66; Sn 1.66 -0.01 0.90; O 1.36 2.06 1.18; O -2.38 -1.13 0.92; Zn -1.14 -0.89 2.45; O -2.08 -0.11 -1.94; O 0.19 1.87 -2.19; O 2.23 -1.88 -0.23; O 0.92 -1.08 2.59; O 2.74 0.75 -0.81; O -0.28 -2.83 -1.57; Sn 1.76 2.65 -0.80; Sn 2.64 -0.98 -2.01", "imaginary_wavenumber_cm⁻¹": 120}, "end": {"metals_about_the_emptied_site": "SnZn2"}, "end_over_the_start_eV": {"r²SCAN": -0.49, "HSE06": -0.51, "DD-PBE0": -0.52, "HISS": -0.51, "HSE06, relaxed": -0.51}, "barrier_eV": {"r²SCAN": 0.24, "HSE06": 0.24, "DD-PBE0": 0.24, "HISS": 0.24, "HSE06, relaxed": 0.25}, "barrier's_range_across_methods": {"eV": 0.01, "percent_of_their_mean": 4}, "zero-point_change_eV": -0.01, "rates": {"100 °C": {"prefactor_THz": 2.3, "log10_of_the_rate_per_second": {"r²SCAN": 9.2, "HSE06": 9.1, "DD-PBE0": 9.2, "HISS": 9.1, "HSE06, relaxed": 9.0}, "range_in_decades": 0.1}, "250 °C": {"prefactor_THz": 2.2, "log10_of_the_rate_per_second": {"r²SCAN": 10.1, "HSE06": 10.0, "DD-PBE0": 10.1, "HISS": 10.0, "HSE06, relaxed": 10.0}, "range_in_decades": 0.1}, "400 °C": {"prefactor_THz": 2.1, "log10_of_the_rate_per_second": {"r²SCAN": 10.6, "HSE06": 10.5, "DD-PBE0": 10.6, "HISS": 10.5, "HSE06, relaxed": 10.5}, "range_in_decades": 0.1}}}, {"hop": "the vacancy moves", "saddles_on_the_way": 3, "at_the_highest": "a rearrangement on the way", "film's_change": {"furthest_move": "O by 2.11 Å", "move_over_0.5_Å": "4 O and 4 Zn", "bonds_broken": "1 Sn–O and 3 Zn–O", "bonds_made": "2 Sn–O and 5 Zn–O"}, "saddle": {"its_unstable_mode_moves_most": "O", "moving_O's_metals": "Zn at 1.99 Å (4 O), Zn at 1.99 Å (4 O), Zn at 2.01 Å (5 O)", "atoms_within_3.5_Å_of_the_moving_O_xyz": "O 0.00 0.00 0.00; Zn -1.31 1.09 1.02; Zn -0.09 -0.23 -1.98; Zn 0.94 -1.44 1.05; Sn 2.29 1.21 -0.31; O 2.10 0.44 1.58; O 1.93 -0.03 -1.89; Sn -2.00 -2.13 -0.39; O -2.81 -0.44 -1.12; O -0.98 -1.99 -2.19; O -0.36 2.12 2.29; O -2.28 2.24 -0.23; O -2.37 -1.60 1.49; O -0.45 -3.30 0.22; O 2.36 -2.47 -0.03; O -0.22 1.38 -3.15", "imaginary_wavenumber_cm⁻¹": 108}, "end": {"metals_about_the_emptied_site": "SnZn3"}, "end_over_the_start_eV": {"r²SCAN": -0.57, "HSE06": -0.54, "DD-PBE0": -0.53, "HISS": -0.43, "HSE06, relaxed": -0.55}, "barrier_eV": {"r²SCAN": 0.39, "HSE06": 0.43, "DD-PBE0": 0.44, "HISS": 0.51, "HSE06, relaxed": 0.43}, "barrier's_range_across_methods": {"eV": 0.12, "percent_of_their_mean": 28}, "zero-point_change_eV": -0.04, "other_saddles_that_slow_it": [{"over_r²SCAN's_highest_eV": {"r²SCAN": 0.0, "HSE06": 0.01, "DD-PBE0": 0.01, "HISS": 0.05}, "imaginary_wavenumber_cm⁻¹": 74, "zero-point_change_eV": -0.06, "prefactor_THz": {"100 °C": 130.0, "250 °C": 110.0, "400 °C": 98.0}}], "rates": {"100 °C": {"prefactor_THz": 42.0, "log10_of_the_rate_per_second": {"r²SCAN": 8.2, "HSE06": 7.6, "DD-PBE0": 7.6, "HISS": 6.3, "HSE06, relaxed": 7.7}, "range_in_decades": 2.0}, "250 °C": {"prefactor_THz": 38.0, "log10_of_the_rate_per_second": {"r²SCAN": 9.7, "HSE06": 9.3, "DD-PBE0": 9.2, "HISS": 8.3, "HSE06, relaxed": 9.3}, "range_in_decades": 1.4}, "400 °C": {"prefactor_THz": 36.0, "log10_of_the_rate_per_second": {"r²SCAN": 10.5, "HSE06": 10.2, "DD-PBE0": 10.1, "HISS": 9.5, "HSE06, relaxed": 10.2}, "range_in_decades": 1.1}}, "notes": ["Its rates count the other saddle given too, while the barrier and the prefactor beside them are those of r²SCAN's highest alone. A height over it is from single points at both saddles, as the search left them, with spin tested only at a narrow gap. Relaxed HSE06 takes HSE06's."]}, {"hop": "the vacancy moves", "saddles_on_the_way": 2, "film's_change": {"furthest_move": "O by 2.04 Å", "move_over_0.5_Å": "3 O and 3 Zn", "bonds_broken": "2 Sn–O and 5 Zn–O", "bonds_made": "1 Sn–O and 2 Zn–O"}, "saddle": {"its_unstable_mode_moves_most": "O", "moving_O's_metals": "Sn at 2.00 Å (5 O), Sn at 2.39 Å (6 O), Sn at 2.55 Å (6 O)", "atoms_within_3.5_Å_of_the_moving_O_xyz": "O 0.00 0.00 0.00; Sn -0.03 -0.11 -2.00; Sn 1.29 1.65 1.15; Sn 1.93 -1.66 0.01; O 2.34 -0.14 1.35; O 1.99 -0.63 -1.78; Sn -2.69 0.69 -0.09; O -2.05 0.29 -1.97; O -0.84 -1.18 2.68; O -2.77 -1.28 0.34; O 0.12 3.11 0.35; O 2.37 1.95 -0.63; O 0.69 1.11 3.03; Sn 1.07 -0.94 3.00; Zn 0.94 2.72 -1.66; Zn -1.76 -2.41 1.59; O -2.42 1.94 1.41; O 0.15 1.61 -3.01", "imaginary_wavenumber_cm⁻¹": 136}, "end": {"metals_about_the_emptied_site": "Sn3Zn"}, "end_over_the_start_eV": {"r²SCAN": -0.28, "HSE06": -0.44, "DD-PBE0": -0.47, "HISS": -0.67, "HSE06, relaxed": -0.46}, "barrier_eV": {"r²SCAN": 0.49, "HSE06": 0.43, "DD-PBE0": 0.44, "HISS": 0.46, "HSE06, relaxed": 0.43}, "barrier's_range_across_methods": {"eV": 0.07, "percent_of_their_mean": 15}, "zero-point_change_eV": 0.02, "other_saddles_that_slow_it": [{"over_r²SCAN's_highest_eV": {"r²SCAN": -0.15, "HSE06": -0.06, "DD-PBE0": -0.06, "HISS": -0.05}, "imaginary_wavenumber_cm⁻¹": 65, "zero-point_change_eV": -0.01, "prefactor_THz": {"100 °C": 4.4, "250 °C": 4.3, "400 °C": 4.3}}], "rates": {"100 °C": {"prefactor_THz": 3.8, "log10_of_the_rate_per_second": {"r²SCAN": 5.9, "HSE06": 6.7, "DD-PBE0": 6.6, "HISS": 6.4, "HSE06, relaxed": 6.8}, "range_in_decades": 0.8}, "250 °C": {"prefactor_THz": 4.2, "log10_of_the_rate_per_second": {"r²SCAN": 7.9, "HSE06": 8.3, "DD-PBE0": 8.3, "HISS": 8.1, "HSE06, relaxed": 8.4}, "range_in_decades": 0.6}, "400 °C": {"prefactor_THz": 4.4, "log10_of_the_rate_per_second": {"r²SCAN": 8.9, "HSE06": 9.3, "DD-PBE0": 9.2, "HISS": 9.1, "HSE06, relaxed": 9.3}, "range_in_decades": 0.4}}, "notes": ["Its rates count the other saddle given too, while the barrier and the prefactor beside them are those of r²SCAN's highest alone. A height over it is from single points at both saddles, as the search left them, with spin tested only at a narrow gap. Relaxed HSE06 takes HSE06's."]}]}, {"charge": "0", "start": {"vacant_O_site_in_the_perfect_film": {"its_metals_(and_how_many_O_each_has)": "Sn at 2.02 Å (6 O), Zn at 2.04 Å (4 O), Zn at 2.06 Å (4 O), Sn at 2.13 Å (6 O)", "Bader_charge_e": -1.3, "electron's_potential_energy_over_the_mean_at_O_eV": -0.42}, "trapped_electrons": {"of_the_highest_filled_level": "Sn with 5 O has 19% (and gains 0.78 e), Zn with 3 O has 16% (and gains 0.30 e)", "closest_of_those_metals": "Sn–Zn at 2.80 Å, against 3.51 in the perfect film"}}, "search": "13 relaxations at neighbouring places, 16 NEBs and 18 saddles", "ionising": "It can give electrons to the conduction band. In r²SCAN the lowest such way found has its top 0.59 eV over the start. That is only an upper bound, and has no rate, since the band lies well over its true edge at this k-point. That way is lower than any hop that was found at this charge, so in r²SCAN it would probably ionise first.", "hops": [{"hop": "the vacancy moves", "saddles_on_the_way": 5, "film's_change": {"furthest_move": "O by 2.95 Å", "move_over_0.5_Å": "2 O and 3 Zn", "bonds_broken": "1 Sn–O and 5 Zn–O", "bonds_made": "3 Zn–O"}, "saddle": {"its_unstable_mode_moves_most": "O", "moving_O's_metals": "Zn at 1.89 Å (4 O), Sn at 1.97 Å (5 O)", "atoms_within_3.5_Å_of_the_moving_O_xyz": "O 0.00 0.00 0.00; Zn 0.95 -1.60 0.28; Sn 0.95 1.72 0.01; Zn -1.58 -1.99 -0.70; O -0.98 2.54 -0.15; Zn -0.15 -0.16 2.82; O -0.45 -1.70 -2.28; Zn -1.12 -0.01 -2.66; O 2.29 1.23 -1.37; O -2.03 -1.73 1.25; O -1.59 0.99 2.33; O -2.93 0.19 -0.65; O 0.59 -1.85 2.31; O 2.86 -1.26 0.21; O -0.12 -3.28 0.02; O 0.81 2.67 1.87; Sn -3.10 -0.03 1.37"}, "end": {"trapped_electrons": {"of_the_highest_filled_level": "Sn with 4 O has 23% (and gains 0.96 e), Sn with 5 O has 5% (and gains 0.22 e)", "closest_of_those_metals": "Sn–Sn at 3.09 Å, against 3.16 in the perfect film"}, "metals_about_the_emptied_site": "Sn2Zn2"}, "end_over_the_start_eV": {"r²SCAN": 0.34, "HSE06": 0.22, "DD-PBE0": 0.19, "HISS": 0.0, "HSE06, relaxed": 0.22}, "barrier_eV": {"r²SCAN": 0.7, "HSE06": 0.61, "DD-PBE0": 0.58, "HISS": 0.39, "HSE06, relaxed": 0.6}, "barrier's_range_across_methods": {"eV": 0.31, "percent_of_their_mean": 53}, "notes": ["It has no rates, as the start or the saddle has another imaginary mode, or the saddle none."]}], "notes": ["The search went on past any minimum in which its electrons stayed on the same two metals, or in the same lone pair of a Sn, Sb or Ge, and counted that as its own site."]}], "note_on_the_runs": "A run of rough relaxations has up to four, with the time of all and the steps of the longest.", "run_times": ["rough r²SCAN relaxations of a search, in our DFT code, 7 runs (153 atoms): 108 to 1,407 s each on 4 vCPUs (AMD EPYC, Intel Xeon).", "rough r²SCAN bands, with their saddles and descents, in our DFT code, 30 runs (153 atoms): 173 to 3,155 s each on 4 vCPUs (AMD EPYC, Intel Xeon).", "r²SCAN saddle search and single point, in our DFT code, 6 runs (153 atoms): 205 to 1,049 s each on 8 vCPUs (AMD EPYC, Intel Xeon).", "single points in HSE06, DD-PBE0, HISS, with the search for lower states, in our DFT code, 8 runs (153 atoms): 35 to 71 s each on one H100.", "HSE06 saddle search and single point, in our DFT code, 4 runs (153 atoms): 25 to 37 s each on one H100.", "r²SCAN relaxation and single point, in our DFT code, 4 runs (153 atoms): 135 to 608 s each on 8 vCPUs (AMD EPYC, Intel Xeon).", "HSE06 relaxation and single point, in our DFT code, 4 runs (153 atoms): 21 to 32 s each on one H100.", "the whole cell's rough r²SCAN force constants, by finite differences, in our DFT code, 5 runs (153 atoms): 3,581 to 6,858 s each on 16 vCPUs (AMD EPYC, Intel Xeon).", "the whole cell's rough r²SCAN force constants, by finite differences, in our DFT code, 3 runs (153 atoms): 128 to 201 s each on one H100.", "single points in r²SCAN, HSE06, DD-PBE0, HISS, with the search for lower states, in our DFT code, 4 runs (153 atoms): 38 to 45 s each on one H100."]}